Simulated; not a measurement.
{"material": "Pna2₁ ZnSiN₂(010) on I-42m Zr₃GeO₈(001)", "family": "junctions of semiconductors and insulators", "design": {"substrate": "Zr3GeO8", "film": "ZnSiN2", "fit": 1}, "method": "One abrupt interface between two stoichiometric slabs in vacuum, at 0 K, with the film strained to the substrate. Indices are on the axes of each space group's standard setting. Each crystal was relaxed beforehand in r²SCAN+rVV10 in VASP. The learned potential PET-MAD ranked its faces and endings, and with D3 chose the arrangement, and but for magnetic metals and some other magnets set the film's thinning and inner displacements and each slab's far face, which DFT holds as they are. r²SCAN+rVV10 in our DFT code (PAW, 480 eV, dipole correction) relaxed up to 6 Å on each side of the interface, and the same atoms of each slab alone, for up to three pairs of endings. The values are those of the pair with the highest work of separation less the cost of its two cuts, which is the potential's less what the bare slabs gain in DFT. Band edges are those of the unstrained bulk crystals in HSE06, plus any spin–orbit shift from r²SCAN in VASP, lined up by the atoms' potentials in each slab's middle, and followed to the interface along any field there.", "check_against_measurements": {"summary": "The valence offsets were compared with published measurements on 103 pairs, whatever face was measured, and the conduction offsets on 40, many of them derived from measured gaps. They were 0.91 and 0.93 eV off (root mean square). Half of the valence offsets were within 0.38 eV, but 19 missed by over 1 eV, and the worst by 3.9 eV. Sorted afterwards, those with a face that is said to be made neutral by a partly filled plane, or with a warning of a field, did no better than predicting no change, and those with a gap of over 6 eV were about 1.2 eV off. The work and the dipole are unchecked. About a fifth of the library was added after this comparison: most of its magnets, ordered alloys and semimetals, every crystal of over 24 atoms, and those with Pr, Nd or a noble gas.", "properties": {"valence offset": {"bar": "missed, with a mean error in a change of 0.92 eV, against a bar of 0.35 and 1.76 for predicting no change", "least_change_taken_as_resolved": "0.95 eV"}, "conduction offset": {"bar": "missed, with a mean error in a change of 0.70 eV, against a bar of 0.35 and 1.42 for predicting no change", "least_change_taken_as_resolved": "0.95 eV"}}}, "known_limit": "Our DFT code often warns that a k-mesh, which is shifted off Γ, lacks the crystal's symmetry. For 107 bulk crystals with that warning, the HSE06 gaps were within 0.1 eV of VASP's. Its effect on the slabs is untested.", "warnings": ["Nothing tests how far the two crystals would react in time, or whether this interface could be grown. Other faces, endings or oxygen contents can give very different values."], "substrate": {"formula": "Zr3GeO8", "space_group": "I-42m", "lattice_lengths_A": [5.009, 5.009, 10.454], "face": "(001)", "cells_in_the_ending": 1, "outer_planes_before_relaxing": "O₂, Zr₂ at 1.0 Å, O₂ at 1.9 Å, O₂ at 2.6 Å", "on_the_relaxed_bare_face": "each element's outermost atom lies at a depth of 0.0 Å for O, 0.9 Å for Zr and 3.6 Å for Ge", "hse06_gap_eV": 5.72, "r2scan_rvv10_gap_without_spin_orbit_coupling_eV": 4.58, "spin_orbit_coupling_included": true, "bare_ionisation_energy_eV": 8.82, "bare_electron_affinity_eV": 3.11}, "film": {"formula": "ZnSiN2", "space_group": "Pna2_1", "lattice_lengths_A": [5.229, 6.244, 5.019], "face": "(010)", "cells_in_the_ending": 1, "outer_planes_before_relaxing": "ZnSiN, N at 0.3 Å, ZnSiN at 1.7 Å, N at 1.9 Å", "on_the_relaxed_bare_face": "each element's outermost atom lies at a depth of 0.0 Å for N, 0.3 Å for Zn and 0.5 Å for Si", "note": "The lattice lengths are the unstrained crystal's, and the bare levels the strained film's.", "hse06_gap_eV": 4.88, "r2scan_rvv10_gap_without_spin_orbit_coupling_eV": 3.86, "spin_orbit_coupling_included": true, "bare_ionisation_energy_eV": 7.23, "bare_electron_affinity_eV": 2.35}, "fit": "1 cell of ZnSiN₂(010) on 1 of Zr₃GeO₈(001), with [100] along [100], in 25.1 Å² and 96 atoms; the film is strained by −0.2% and −4.2% in the plane and +1.9% along its normal", "values": {"valence_offset_eV": 1.31, "conduction_offset_eV": 0.47, "work_of_separation_J_per_m2": 3.0, "shortest_distance_across_A": 1.68, "interface_dipole_eV": -0.28, "alignment": "staggered (type II), with the lower conduction edge in Zr₃GeO₈ and the higher valence edge in ZnSiN₂"}, "standard_errors": {"work_of_separation_J_per_m2": 0.03, "valence_offset_eV": 0.04, "conduction_offset_eV": 0.04, "shortest_distance_across_A": 0.01}, "definitions": {"valence_offset_eV": "The film's valence edge less the substrate's.", "conduction_offset_eV": "The film's conduction edge less the substrate's.", "work_of_separation_J_per_m2": "The energy to part the interface into two relaxed slabs, with the film still strained.", "shortest_distance_across_A": "The shortest distance between an atom of the substrate and one of the film.", "interface_dipole_eV": "How far joining raises the film's levels against the substrate's, from where a common vacuum level puts them.", "standard_errors": "Rough allowances for tied endings, a field in a slab, charge in r²SCAN's bands or a semimetal's gap on the k-mesh. They aren't statistical, and leave out the method's own error."}, "search": ["the learned potential PET-MAD, with D3's dispersion, relaxed 64 placings of 4 pairs of endings, and has a work of separation of 2.98 J/m² for this one", "Zr₃GeO₈ ends, before relaxing and in one cell of its face, in O₂, Zr₂ at 1.0 Å, O₂ at 1.9 Å, O₂ at 2.6 Å", "ZnSiN₂ ends, before relaxing and in one cell of its face, in ZnSiN, N at 0.3 Å, ZnSiN at 1.7 Å, N at 1.9 Å"], "other_endings": ["in the same DFT with ZnSiN₂ ending in another arrangement of the same planes, which ranks 0.02 J/m² behind: valence offset +1.38 eV, conduction offset +0.55 eV, dipole −0.27 eV and work of separation 3.06 J/m², with a bare ionisation energy of 7.17 eV for ZnSiN₂ and Si–O nearest across (its joined cell's furthest atom, of O, moved 0.87 Å)", "in the same DFT with Zr₃GeO₈ ending in O₂, ZrGe at 0.9 Å, O₂ at 1.9 Å, O₂ at 2.6 Å, which ranks 0.33 J/m² behind: valence offset +1.82 eV, conduction offset +0.99 eV, dipole +0.40 eV and work of separation 2.67 J/m², with a bare ionisation energy of 8.66 eV for Zr₃GeO₈ and Si–O nearest across (its joined cell's furthest atom, of O, moved 0.60 Å)", "another pair of endings ties with the first, in this ranking or in the potential's alone, so its values could have come first"], "bonding": "shortest distance across 1.68 Å (Si–O, the film's atom first); contacts within 1.17 times their covalent radii and 0.7 Å of both atoms' shortest: Si–O 4.0 per nm² at 1.68 Å, Zn–O 4.0 per nm² at 1.92 Å, N–Zr 8.0 per nm² at 2.24–2.48 Å", "structure": {"cell_A": [[5.009, 0.0, 0.0], [0.0, 5.009, 0.0], [0.0, 0.0, 53.76]], "symbols": "O O Zr Ge O O O O Zr Zr O O O O Zr Ge O O O O Zr Zr O O O O Zr Ge O O O O Zr Zr O O O O Zr Ge O O O O Zr Zr O O N Si Zn N N Zn Si N N Si Zn N N Zn Si N N Si Zn N N Zn Si N N Si Zn N N Zn Si N N Si Zn N N Zn Si N N Si Zn N N Zn Si N", "substrate_atoms": 48, "positions_from_the_learned_potential_A": [[3.66, 3.67, 7.33], [1.33, 1.34, 7.33], [5.0, 0.0, 8.27], [2.5, 2.51, 8.04], [3.58, 1.42, 9.0], [1.42, 3.58, 9.0], [0.96, 0.97, 9.94], [4.04, 4.04, 9.93], [5.01, 2.51, 10.82], [2.5, 0.0, 10.83], [3.48, 1.53, 11.76], [1.53, 3.48, 11.75], [1.07, 1.07, 12.52], [3.94, 3.94, 12.52], [2.5, 2.5, 13.45], [0.0, 0.0, 13.45], [1.07, 3.94, 14.39], [3.94, 1.07, 14.39], [3.49, 3.49, 15.12], [1.52, 1.52, 15.12], [2.5, 0.0, 16.07], [0.0, 2.5, 16.07], [0.99, 4.02, 17.02], [4.02, 0.99, 17.02], [3.57, 3.57, 17.74], [1.44, 1.44, 17.74], [0.0, 0.0, 18.68], [2.5, 2.5, 18.68], [3.57, 1.44, 19.62], [1.44, 3.57, 19.62], [0.99, 0.99, 20.34], [4.02, 4.02, 20.34], [0.0, 2.5, 21.3], [2.5, 0.0, 21.3], [3.46, 1.54, 22.23], [1.5, 3.51, 22.28], [1.06, 1.07, 23.0], [3.94, 3.94, 22.98], [2.5, 2.51, 23.9], [5.0, 5.01, 23.92], [1.04, 3.98, 24.94], [3.9, 1.1, 24.76], [3.48, 3.5, 25.55], [1.56, 1.53, 25.62], [2.53, 0.02, 26.49], [4.96, 2.53, 26.52], [1.58, 3.42, 27.52], [4.41, 0.67, 27.1], [1.61, 3.18, 46.43], [0.17, 2.59, 45.9], [1.55, 0.05, 46.13], [4.82, 0.97, 45.99], [4.27, 3.47, 44.77], [2.46, 2.68, 44.65], [4.16, 0.2, 44.61], [2.53, 0.67, 44.43], [0.02, 0.66, 43.17], [1.67, 0.17, 43.0], [4.94, 2.68, 42.98], [1.78, 3.45, 42.85], [2.29, 0.95, 41.59], [4.15, 0.18, 41.4], [2.4, 2.68, 41.43], [4.04, 3.17, 41.25], [1.54, 3.17, 40.0], [4.91, 2.68, 39.82], [1.64, 0.18, 39.84], [4.8, 0.95, 39.65], [4.28, 3.46, 38.41], [2.42, 2.68, 38.23], [4.17, 0.18, 38.25], [2.53, 0.66, 38.07], [0.02, 0.66, 36.82], [1.67, 0.18, 36.64], [4.93, 2.68, 36.65], [1.78, 3.46, 36.47], [2.3, 0.96, 35.23], [4.15, 0.18, 35.05], [2.4, 2.68, 35.06], [4.04, 3.17, 34.88], [1.54, 3.17, 33.64], [4.91, 2.68, 33.46], [1.65, 0.18, 33.46], [4.8, 0.95, 33.31], [4.28, 3.45, 32.05], [2.43, 2.68, 31.88], [4.17, 0.17, 31.91], [2.54, 0.67, 31.69], [0.04, 0.68, 30.51], [1.67, 0.18, 30.25], [4.92, 2.68, 30.25], [1.78, 3.45, 30.16], [2.22, 0.95, 28.79], [4.16, 0.06, 28.9], [2.43, 2.68, 28.76], [4.05, 3.12, 28.49]], "relaxed_positions_A": [[3.66, 3.67, 7.33], [1.33, 1.34, 7.33], [5.0, 0.0, 8.27], [2.5, 2.51, 8.04], [3.58, 1.42, 9.0], [1.42, 3.58, 9.0], [0.96, 0.97, 9.94], [4.04, 4.04, 9.93], [5.01, 2.51, 10.82], [2.5, 0.0, 10.83], [3.48, 1.53, 11.76], [1.53, 3.48, 11.75], [1.07, 1.07, 12.52], [3.94, 3.94, 12.52], [2.5, 2.5, 13.45], [0.0, 0.0, 13.45], [1.07, 3.94, 14.39], [3.94, 1.07, 14.39], [3.49, 3.49, 15.12], [1.52, 1.52, 15.12], [2.5, 0.0, 16.07], [0.0, 2.5, 16.07], [0.99, 4.02, 17.02], [4.02, 0.99, 17.02], [3.57, 3.57, 17.74], [1.44, 1.44, 17.74], [0.0, 0.0, 18.68], [2.5, 2.5, 18.68], [3.57, 1.44, 19.62], [1.44, 3.57, 19.62], [0.99, 0.99, 20.34], [4.02, 4.02, 20.34], [0.0, 2.5, 21.3], [2.5, 0.0, 21.3], [3.47, 1.54, 22.21], [1.5, 3.51, 22.27], [1.07, 1.06, 22.99], [3.94, 3.94, 22.97], [2.5, 2.5, 23.91], [5.01, 5.0, 23.91], [1.04, 3.97, 24.93], [3.92, 1.12, 24.75], [3.49, 3.51, 25.54], [1.57, 1.52, 25.62], [2.52, 0.01, 26.5], [4.96, 2.52, 26.52], [1.57, 3.41, 27.51], [4.41, 0.66, 27.09], [1.61, 3.18, 46.44], [0.17, 2.59, 45.91], [1.55, 0.04, 46.14], [4.82, 0.97, 46.01], [4.27, 3.47, 44.78], [2.46, 2.67, 44.67], [4.17, 0.19, 44.62], [2.53, 0.66, 44.44], [0.02, 0.65, 43.18], [1.67, 0.17, 43.02], [4.94, 2.67, 42.99], [1.78, 3.45, 42.86], [2.3, 0.95, 41.61], [4.15, 0.17, 41.42], [2.4, 2.68, 41.44], [4.04, 3.16, 41.26], [1.54, 3.16, 40.02], [4.91, 2.68, 39.84], [1.64, 0.17, 39.85], [4.81, 0.95, 39.67], [4.28, 3.45, 38.43], [2.42, 2.68, 38.25], [4.17, 0.17, 38.26], [2.53, 0.66, 38.09], [0.02, 0.66, 36.83], [1.67, 0.17, 36.66], [4.93, 2.68, 36.67], [1.78, 3.45, 36.49], [2.3, 0.95, 35.25], [4.15, 0.17, 35.06], [2.4, 2.68, 35.08], [4.04, 3.16, 34.9], [1.54, 3.17, 33.65], [4.91, 2.68, 33.47], [1.65, 0.18, 33.48], [4.8, 0.95, 33.32], [4.28, 3.45, 32.06], [2.43, 2.68, 31.89], [4.17, 0.17, 31.92], [2.53, 0.66, 31.69], [0.04, 0.67, 30.51], [1.67, 0.18, 30.26], [4.91, 2.67, 30.26], [1.77, 3.45, 30.16], [2.22, 0.94, 28.78], [4.16, 0.05, 28.9], [2.42, 2.67, 28.76], [4.04, 3.11, 28.48]], "largest_force_eV_per_A": 0.059}, "run_times": ["structure search with the learned potential PET-MAD and D3 (96 atoms): 417 s on 16 vCPUs (AMD EPYC).", "r²SCAN+rVV10 potentials and edges of a bulk crystal in our DFT code, 2 runs (12 to 16 atoms): 5 to 9 s each on 16 vCPUs (AMD EPYC, Intel Xeon).", "HSE06 band edges of a bulk crystal in our DFT code, 2 runs (12 to 16 atoms): 12 to 13 s each on 16 vCPUs (AMD EPYC, Intel Xeon).", "r²SCAN+rVV10 relaxation of a slab in our DFT code, 7 runs (48 to 96 atoms): 33 to 702 s each on 16 vCPUs (AMD EPYC, Intel Xeon).", "r²SCAN+rVV10 single point of a slab in our DFT code, 7 runs (48 to 96 atoms): 14 to 80 s each on 16 vCPUs (AMD EPYC)."]}